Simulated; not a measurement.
{"series": "Adsorption of oxidants on bare tetragonal SrTiO₃(001), SrO-ended", "what_changes": "the oxidant", "about": "These values are gathered from the members' own records, and the series may have further members that aren't given here. A pair of members is compared in the methods that have both. The methods disagree on it if two put it in opposite orders, each by more than any stated margin, and it's otherwise too close to tell if one is within that margin. Signs are counted likewise. A percentage is null where the mean size is within the margin. Agreement between methods doesn't show that they're right.", "quantities": [{"quantity": "adsorption energy, in eV", "methods_and_checks": ["Plane-wave PAW DFT, with one adsorbate in a periodic slab's cell. A learned potential proposed the poses, r²SCAN+rVV10 relaxed the best, and the other functionals took its lowest structure, which they relaxed again on metals and left as it was elsewhere, so another form may be lower in them. Each value is for the lowest structure found in which the adsorbate stays whole, counted from the clean slab and the free adsorbate, and is negative for binding. A member that reacted in every start, or in effect in its lowest structure, is missing. Reactions weren't searched for and no barrier was calculated, so a member with no remark on a lower product may be only metastable too. Members can also differ in their cell, as each one's coverage shows, and unlike surfaces in their slab's thickness and in how fully they're ended."], "members": [{"member": "H2O", "note": "0.8 per nm²; O bonded to the surface's Sr at 2.71 Å, hydrogen-bonded; the search also met a lower product of a reaction, at -1.47 eV in r²SCAN+rVV10", "r²SCAN+rVV10": -1.13, "rev-vdW-DF2": -1.0, "RPBE-D3": -0.9, "HSE06-D3": -1.11, "ωB97M-V": -0.99}, {"member": "O2", "note": "0.8 per nm²; O bonded to the surface's Sr at 2.89 Å; its class is unchecked against measurements", "r²SCAN+rVV10": -0.22, "rev-vdW-DF2": -0.26, "RPBE-D3": -0.18, "HSE06-D3": -0.05, "ωB97M-V": -0.05}, {"member": "O3", "note": "0.8 per nm²; O bonded to the surface's Sr at 2.67 Å; the search also met a lower product of a reaction, at -2.04 eV in r²SCAN+rVV10", "r²SCAN+rVV10": -1.57, "rev-vdW-DF2": -1.3, "RPBE-D3": -1.2, "HSE06-D3": -1.37, "ωB97M-V": -1.34}], "agreement": {"margin": 0.05, "all methods": {"on_each_member's_sign": {"agree": 2, "disagree": 0, "too_close_to_tell": 1}, "on_each_pair's_order": {"agree": 3, "disagree": 0}}, "rev-vdW-DF2 against r²SCAN+rVV10": {"on_each_member's_sign": {"agree": 3, "disagree": 0}, "on_each_pair's_order": {"agree": 3, "disagree": 0}, "mean_difference": 0.12, "mean_absolute_difference_as_percent_of_the_mean_size": 15.1, "mean_absolute_difference_in_changes_between_members_as_percent_of_their_mean_size": 23.0}, "RPBE-D3 against r²SCAN+rVV10": {"on_each_member's_sign": {"agree": 3, "disagree": 0}, "on_each_pair's_order": {"agree": 3, "disagree": 0}, "mean_difference": 0.213, "mean_absolute_difference_as_percent_of_the_mean_size": 21.9, "mean_absolute_difference_in_changes_between_members_as_percent_of_their_mean_size": 24.4}, "HSE06-D3 against r²SCAN+rVV10": {"on_each_member's_sign": {"agree": 2, "disagree": 0, "too_close_to_tell": 1}, "on_each_pair's_order": {"agree": 3, "disagree": 0}, "mean_difference": 0.13, "mean_absolute_difference_as_percent_of_the_mean_size": 13.4, "mean_absolute_difference_in_changes_between_members_as_percent_of_their_mean_size": 13.3}, "ωB97M-V against r²SCAN+rVV10": {"on_each_member's_sign": {"agree": 2, "disagree": 0, "too_close_to_tell": 1}, "on_each_pair's_order": {"agree": 3, "disagree": 0}, "mean_difference": 0.18, "mean_absolute_difference_as_percent_of_the_mean_size": 18.5, "mean_absolute_difference_in_changes_between_members_as_percent_of_their_mean_size": 6.7}}}]}